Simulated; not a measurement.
{"title": "A radical breaks one of a surface atom's bonds (the etchant: Br; the surface: Si(100)-(2×1), with one Br on each dimer atom; the site: 1; the bond: to *Si (a back bond); the atom's end groups: Br₃; the atom's bonds to the solid: 1; the atom that the radical attacks: the reacting one; the earlier steps: 2 × Br₂)", "sort": "a radical breaks one of a surface atom's bonds", "series": [{"series": "A radical breaks one of a surface atom's bonds (the surface: Si(100)-(2×1), with one Br on each dimer atom; the site: 1; the bond: to *Si (a back bond); the atom's end groups: Br₃; the atom's bonds to the solid: 1; the atom that the radical attacks: the reacting one; the earlier steps: 2 × Br₂)", "what_changes": "the etchant", "here": "Br"}, {"series": "A radical breaks one of a surface atom's bonds (the etchant: Br; the atom's end groups: Br₃; the atom's bonds to the solid: 1; the atom that the radical attacks: the reacting one; the earlier steps: 2 × Br₂; the kind of bond: one to the solid)", "what_changes": "the surface and its site", "here": "Si(100)-(2×1), with one Br on each dimer atom; site 1; (*Si)SiBr₃; bond to *Si (a back bond)"}, {"series": "A radical breaks one of a surface atom's bonds (the etchant: Br; the surface: Si(100)-(2×1), with one Br on each dimer atom; the site: 1; the atom's end groups at first: Br; the atom that the radical attacks: the reacting one; the kind of bond: one to the solid; the earlier steps' gas: Br₂)", "what_changes": "the number of earlier steps on that atom, and where an atom has unlike bonds the one that breaks", "here": "2, (*Si)SiBr₃, bond to *Si (a back bond)"}, {"series": "A radical breaks one of a surface atom's bonds (the etchant: X; the surface: Si(100)-(2×1), with one X on each dimer atom; the site: 1; the bond: to *Si (a back bond); the atom's end groups: X₃; the atom's bonds to the solid: 1; the atom that the radical attacks: the reacting one; the earlier steps: 2 × X₂)", "what_changes": "the halogen X", "here": "Br"}], "method": "The structures were to be converged with r²SCAN+rVV10 on a slab, in the DFT code, after any search for them with a learned potential.", "no_result": "The step wasn't searched, since the product of the earlier step (*Si)₂SiBr₂ + Br₂(g) → (*Si)SiBr₃ + *SiBr rearranged as it relaxed. ", "run_times": ["search for the lowest product with the learned potential PET-MAD and D3(BJ), 3 runs (82 to 84 atoms): 128 to 307 s each on 16 vCPUs (AMD EPYC, Intel Xeon).", "r²SCAN+rVV10 relaxation, with the learned potential PET-MAD choosing the steps, 7 runs (80 to 84 atoms): 28 to 39 s each on 16 vCPUs (AMD EPYC).", "r²SCAN+rVV10 single point, with a search for lower electronic states, 7 runs (80 to 84 atoms): 43 to 47 s each on 16 vCPUs (AMD EPYC).", "r²SCAN+rVV10 relaxation of a molecule in the DFT code, with the learned potential PET-MAD choosing the steps (2 atoms): 9 s on 8 vCPUs (AMD EPYC).", "r²SCAN+rVV10 single point of a molecule in the DFT code, with a search for lower electronic states (2 atoms): 12 s on 8 vCPUs (AMD EPYC)."]}